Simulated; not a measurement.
{"material": "amorphous Si₆₁Mg₃₉ oxide", "family": "silicate, aluminate and oxynitride glasses", "design": {"Al": 0, "Mg": 39, "Sr": 0, "La": 0, "Y": 0, "Sc": 0, "Ta": 0, "Ti": 0, "nitrogen": 0}, "nominal_atomic_percent": {"Si": 23.37, "Mg": 14.94, "O": 61.69}, "method": "One small cell of this glass, which a learned potential quenched from the melt. r²SCAN in the DFT code relaxed the atoms without spin, in a cell whose volume the potential had set, and HSE06 was run on the result. A gap lies between a cell's highest filled and lowest empty levels at Γ, so tail and defect states count. The formation energy is from the elements' crystals and O₂ and N₂ molecules, with no correction. The quench is many orders of magnitude faster than any real melt's, and the glass has no hydrogen or pores, so a deposited film may be denser or lighter. This composition may crystallise or unmix when it is really melted.", "check_against_measurements": "None of these values has been checked against measurements.", "atoms_in_the_cell": {"Mg": 12, "O": 50, "Si": 19}, "shows_crystalline_order": false, "formation_energy_ev_per_atom": -2.924, "r2scan_gap_ev": 4.244, "hse06_gap_ev": 5.343, "relaxation": {"converged": true, "steps": 6, "energy_change_ev": -0.103, "largest_force_left_ev_per_angstrom": 0.028}, "structure_from_the_learned_potential": {"cubic_cell_side_angstrom": 10.247, "positions_angstrom": {"Mg": [[9.835, 7.087, 0.471], [1.865, 8.892, 6.894], [2.401, 6.435, 9.104], [1.67, 1.624, 8.164], [6.224, 1.197, 1.828], [4.174, 3.659, 7.965], [6.901, 7.478, 2.428], [0.59, 1.674, 5.16], [7.013, 5.959, 9.456], [8.002, 1.591, 4.21], [1.619, 9.141, 3.619], [5.735, 9.558, 4.671]], "O": [[4.277, 6.175, 4.987], [0.104, 5.117, 7.273], [1.404, 2.896, 6.611], [5.277, 8.4, 3.117], [9.715, 2.851, 0.911], [3.963, 7.467, 9.286], [9.238, 0.25, 0.702], [7.821, 7.645, 4.132], [5.079, 9.374, 0.647], [5.064, 2.572, 0.651], [6.267, 5.303, 3.396], [2.72, 2.072, 1.75], [4.312, 2.015, 6.715], [6.733, 6.111, 5.957], [1.05, 4.276, 2.386], [3.267, 4.522, 1.006], [2.896, 0.093, 7.972], [7.426, 2.024, 10.136], [1.333, 6.236, 0.593], [6.919, 2.75, 2.861], [2.72, 4.963, 7.759], [6.154, 1.283, 4.982], [2.77, 8.912, 2.098], [0.951, 7.477, 8.119], [8.761, 4.659, 2.62], [1.857, 5.162, 5.275], [8.996, 7.301, 6.604], [6.833, 8.74, 6.233], [8.928, 6.385, 9.117], [7.587, 0.118, 2.74], [4.164, 9.693, 5.829], [8.871, 1.55, 6.034], [8.251, 9.991, 8.008], [4.501, 0.53, 2.717], [9.783, 2.446, 3.634], [5.551, 3.916, 5.608], [5.955, 4.093, 8.821], [3.984, 2.633, 4.065], [2.595, 6.217, 3.001], [6.479, 8.152, 8.8], [8.606, 8.132, 1.503], [2.089, 0.819, 4.086], [2.97, 2.66, 9.333], [9.754, 1.661, 8.755], [2.079, 7.828, 5.098], [0.537, 0.175, 6.898], [6.934, 4.455, 0.874], [6.071, 6.923, 0.656], [10.109, 9.64, 3.156], [5.64, 0.197, 7.951]], "Si": [[5.06, 2.404, 5.27], [7.698, 7.408, 5.663], [9.915, 3.482, 2.432], [8.924, 9.627, 2.108], [1.525, 4.511, 6.73], [9.865, 6.587, 7.78], [5.277, 7.99, 9.981], [5.678, 5.406, 4.958], [7.192, 4.273, 2.502], [3.214, 1.496, 3.186], [2.051, 5.358, 1.756], [9.335, 0.764, 7.345], [6.35, 3.279, 10.138], [9.059, 1.679, 0.015], [6.802, 9.353, 7.759], [4.306, 9.194, 2.126], [2.692, 6.399, 4.622], [3.421, 2.946, 0.588], [4.221, 0.358, 7.126]]}}, "structure_relaxed_by_dft": {"cubic_cell_side_angstrom": 10.247, "positions_angstrom": {"Mg": [[9.86, 7.193, 0.383], [1.847, 8.864, 6.924], [2.392, 6.414, 9.117], [1.711, 1.578, 8.143], [6.195, 1.199, 1.876], [4.163, 3.633, 7.972], [6.886, 7.471, 2.405], [0.595, 1.713, 5.162], [7.021, 5.944, 9.484], [8.028, 1.586, 4.226], [1.581, 9.148, 3.614], [5.805, 9.574, 4.589]], "O": [[4.271, 6.172, 4.977], [0.113, 5.093, 7.28], [1.432, 2.884, 6.62], [5.267, 8.371, 3.093], [9.675, 2.901, 0.92], [3.958, 7.437, 9.268], [9.229, 0.301, 0.774], [7.82, 7.694, 4.093], [5.036, 9.336, 0.647], [5.059, 2.584, 0.69], [6.285, 5.331, 3.378], [2.713, 2.06, 1.766], [4.318, 2.029, 6.697], [6.745, 6.131, 5.92], [1.063, 4.267, 2.411], [3.231, 4.529, 0.977], [2.948, 0.059, 7.917], [7.399, 2.026, 10.157], [1.317, 6.255, 0.606], [6.952, 2.758, 2.864], [2.723, 4.948, 7.771], [6.197, 1.31, 4.979], [2.73, 8.92, 2.095], [0.927, 7.455, 8.15], [8.768, 4.689, 2.66], [1.86, 5.163, 5.286], [9.028, 7.274, 6.551], [6.872, 8.745, 6.223], [8.91, 6.393, 9.087], [7.533, 0.083, 2.778], [4.233, 9.742, 5.725], [8.909, 1.515, 6.047], [8.27, 9.966, 8.04], [4.498, 0.503, 2.744], [9.777, 2.444, 3.625], [5.573, 3.926, 5.584], [5.928, 4.1, 8.858], [3.99, 2.615, 4.064], [2.586, 6.238, 2.999], [6.461, 8.155, 8.799], [8.597, 8.155, 1.473], [2.063, 0.818, 4.09], [2.982, 2.633, 9.346], [9.732, 1.678, 8.778], [2.084, 7.831, 5.105], [0.554, 0.159, 6.99], [6.957, 4.457, 0.88], [6.058, 6.908, 0.648], [10.05, 9.636, 3.214], [5.66, 0.199, 7.895]], "Si": [[5.082, 2.409, 5.256], [7.712, 7.422, 5.62], [9.907, 3.503, 2.442], [8.89, 9.623, 2.149], [1.538, 4.497, 6.737], [9.858, 6.563, 7.757], [5.256, 7.973, 9.975], [5.681, 5.415, 4.935], [7.209, 4.28, 2.516], [3.209, 1.471, 3.207], [2.036, 5.372, 1.758], [9.346, 0.75, 7.378], [6.337, 3.283, 10.167], [9.043, 1.703, 0.039], [6.813, 9.34, 7.75], [4.269, 9.176, 2.124], [2.681, 6.402, 4.622], [3.406, 2.943, 0.608], [4.256, 0.35, 7.05]]}}, "run_times": ["a learned potential's quench at 7 K/ps in LAMMPS, 4 melts to a run, 4 runs (399 to 402 atoms): 3,053 to 4,544 s each on 4 vCPUs (AMD EPYC).", "a learned potential's quench of 6 small cells in LAMMPS (81 atoms): 184 s on 4 vCPUs (AMD EPYC).", "r²SCAN relaxation, 6 runs (78 to 81 atoms): 29 to 46 s each on 16 vCPUs (Intel Xeon).", "r²SCAN single point, 6 runs (78 to 81 atoms): 7 to 11 s each on 16 vCPUs (Intel Xeon).", "HSE06 single point, 6 runs (78 to 81 atoms): 17 to 38 s each on 16 vCPUs (Intel Xeon)."]}